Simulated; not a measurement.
{"material": "Im-3m V(110) on P3₁21 GeO₂(10-11)", "family": "metals on semiconductors and insulators", "design": {"substrate": "GeO2 P3_121", "film": "V", "fit": 1}, "method": "One abrupt interface between two stoichiometric slabs in vacuum, at 0 K, with the film strained to the substrate. Indices are on the axes of each space group's standard setting. Each crystal was relaxed beforehand in r²SCAN+rVV10 in VASP. The learned potential PET-MAD ranked its faces and endings, and with D3 chose the arrangement, and but for magnetic metals and some other magnets set the film's thinning and inner displacements and each slab's far face, which DFT holds as they are. r²SCAN+rVV10 in our DFT code (PAW, 480 eV, dipole correction) relaxed up to 6 Å on each side of the interface, and the same atoms of each slab alone, for up to three pairs of endings. The values are those of the pair with the highest work of separation less the cost of its two cuts, which is the potential's less what the bare slabs gain in DFT. Band edges are those of the unstrained bulk crystals in HSE06, plus any spin–orbit shift from r²SCAN in VASP, lined up by the atoms' potentials in each slab's middle, and followed to the interface along any field there.", "check_against_measurements": {"summary": "The barriers were compared with published measurements on 249 pairs, whatever face was measured and with a pair's two barriers related by its measured gap, and were 0.45 eV off for electrons and 0.53 for holes (root mean square), with the largest misses on wide gaps. Their differences between two substrates under one metal beat predicting none, though for electrons only narrowly without the gaps of over 5 eV, but those between two metals on one substrate didn't: they were 0.44 eV off against 0.38, though 70% of those measured at 0.2 eV or more had the right sign. The works were compared with those of 62 pairs, mostly from liquid drops on ceramics or glass and then raised by 28% (the median by which the solid metals' calculated surface energies exceed their liquids' measured surface tensions), and were 0.76 J/m² too high on average, most of all on nitrides, SiC and diamond, and their differences were worse than predicting none (1.04 against 0.54 J/m²). The dipole is unchecked. Where two metals' barriers were calculated to differ by 0.65 eV or more, the measured difference was typically a third of that, so a ranking of metals is the calculation's, and may not hold in real contacts. The 25 electron barriers that were calculated at 0.6 eV or less, with 1.5 eV or more for holes, were 0.5 eV too low on average. About a fifth of the library was added after this comparison: most of its magnets, ordered alloys and semimetals, every crystal of over 24 atoms, and those with Pr, Nd or a noble gas. Eleven electron barriers with those metals, seven of them Cr's, were then 0.77 eV off, or 0.43 without Cr on BN, which was 2.2 eV too low. Three more were stopped unfinished.", "properties": {"electron barrier": {"bar": "missed, with an error in a change of substrate of 0.63 eV, against a bar of 0.40 and 1.31 for predicting no change", "least_change_taken_as_resolved": "0.65 eV"}, "hole barrier": {"bar": "missed, with an error in a change of substrate of 0.80 eV, against a bar of 0.40 and 1.71 for predicting no change", "least_change_taken_as_resolved": "0.8 eV"}}, "failed": {"a barrier's change between two metals on one substrate": "an error of 0.44 eV, against a bar of 0.40 and 0.38 for predicting no change", "work of separation": "an error in a change of 1.04 J/m², against a bar of 0.45 and 0.54 for predicting no change"}}, "known_limit": "Against measurements of liquid metals on crystals with a gap, this method's works of separation did worse than predicting no change. They are those of ideal, clean faces, and can be many times the measured ones, above all on diamond, SiC and nitrides.", "warnings": ["V is taken to have no magnetic order, and so has no spin here, whether or not r²SCAN would give it a moment.", "Nothing tests how far the two crystals would react in time, or whether this interface could be grown. Other faces, endings or oxygen contents can give very different values."], "caution": "Some of these results are doubtful; see the notes after them.", "substrate": {"formula": "GeO2", "space_group": "P3_121", "lattice_lengths_A": [4.927, 4.927, 5.651], "face": "(10-11)", "cells_in_the_ending": 1, "outer_planes_before_relaxing": "O, GeO at 0.9 Å, GeO₂ at 1.3 Å, GeO at 1.8 Å", "on_the_relaxed_bare_face": "each element's outermost atom lies at a depth of 0.0 Å for O and 1.1 Å for Ge", "hse06_gap_eV": 5.43, "r2scan_rvv10_gap_without_spin_orbit_coupling_eV": 4.14, "spin_orbit_coupling_included": true, "bare_ionisation_energy_eV": 9.53, "bare_electron_affinity_eV": 4.1}, "film": {"formula": "V", "space_group": "Im-3m", "lattice_lengths_A": [2.979, 2.979, 2.979], "face": "(110)", "cells_in_the_ending": 1, "outer_planes_before_relaxing": "V, V at 2.1 Å", "note": "The lattice lengths are the unstrained crystal's, and the bare levels the strained film's.", "bare_work_function_eV": 5.22}, "fit": "6 cells of V(110) on 1 of GeO₂(10-11), with [1-1-1] along [1-210], in 34.9 Å² and 90 atoms; the film is strained by −3.0% and −4.5% in the plane and +5.1% along its normal", "values": {"electron_barrier_eV": 0.2, "hole_barrier_eV": 5.23, "work_of_separation_J_per_m2": 2.81, "shortest_distance_across_A": 2.01, "interface_dipole_eV": 0.92}, "standard_errors": {"electron_barrier_eV": 0.2, "hole_barrier_eV": 0.2, "interface_dipole_eV": 0.2}, "definitions": {"electron_barrier_eV": "The substrate's conduction edge less the Fermi level.", "hole_barrier_eV": "The Fermi level less the substrate's valence edge.", "work_of_separation_J_per_m2": "The energy to part the interface into two relaxed slabs, with the film still strained.", "shortest_distance_across_A": "The shortest distance between an atom of the substrate and one of the film.", "interface_dipole_eV": "How far joining raises the film's levels against the substrate's, from where a common vacuum level puts them.", "standard_errors": "Rough allowances for tied endings, a field in a slab, charge in r²SCAN's bands or a semimetal's gap on the k-mesh. They aren't statistical, and leave out the method's own error."}, "search": ["the learned potential PET-MAD, with D3's dispersion, relaxed 32 placings, and has a work of separation of 3.26 J/m² for this one", "GeO₂ ends, before relaxing and in one cell of its face, in O, GeO at 0.9 Å, GeO₂ at 1.3 Å, GeO at 1.8 Å"], "other_endings": [], "bonding": "shortest distance across 2.01 Å (V–O, the film's atom first); contacts within 1.17 times their covalent radii and 0.7 Å of both atoms' shortest: V–O 20.1 per nm² at 2.01–2.45 Å, V–Ge 8.6 per nm² at 2.35–2.93 Å", "structure": {"cell_A": [[4.927, 0.0, 0.0], [-2.464, 7.081, 0.0], [0.0, 0.0, 44.8]], "symbols": "O O Ge O Ge O Ge O O O O Ge O Ge O Ge O O O O Ge O Ge O Ge O O O O Ge O Ge O Ge O O O O Ge O Ge O Ge O O O O Ge O Ge O Ge O O V V V V V V V V V V V V V V V V V V V V V V V V V V V V V V V V V V V V", "substrate_atoms": 54, "positions_from_the_learned_potential_A": [[1.52, 1.93, 6.51], [-0.45, 4.03, 7.22], [1.49, 7.06, 8.61], [2.32, 5.78, 7.81], [0.6, 2.66, 7.66], [-0.18, 6.81, 8.36], [-1.0, 5.26, 8.26], [-0.54, 1.62, 8.67], [1.4, 3.35, 9.15], [-1.03, 4.8, 9.97], [1.8, 6.72, 10.56], [1.16, 2.75, 10.74], [2.0, 1.22, 11.04], [2.81, 5.28, 11.2], [-0.42, 2.46, 11.43], [3.62, 1.0, 11.63], [1.73, 4.05, 11.77], [-1.17, 5.78, 12.56], [3.76, 0.46, 13.27], [1.73, 2.19, 14.06], [-1.36, 5.3, 14.23], [-0.56, 3.77, 14.52], [2.73, 0.87, 14.62], [1.91, 5.05, 14.71], [1.1, 3.52, 15.0], [-0.74, 6.62, 15.18], [3.76, 1.27, 15.97], [1.3, 3.04, 16.68], [-0.74, 4.77, 17.46], [3.56, 0.79, 17.64], [1.91, 6.34, 17.93], [0.26, 3.44, 18.02], [1.91, 0.54, 18.12], [-1.36, 6.09, 18.41], [4.19, 2.12, 18.58], [1.3, 3.85, 19.37], [-1.17, 5.61, 20.08], [4.2, 0.25, 20.81], [1.06, 3.36, 21.02], [1.85, 1.83, 21.34], [2.69, 5.98, 21.39], [-0.59, 3.11, 21.53], [3.53, 1.57, 21.7], [1.66, 4.7, 21.97], [-1.29, 6.35, 22.86], [3.62, 1.03, 23.38], [1.66, 3.02, 24.14], [-1.66, 6.01, 24.52], [-0.8, 4.71, 25.4], [2.58, 1.62, 24.63], [1.65, 5.79, 25.15], [1.02, 4.01, 25.55], [1.46, 0.39, 25.44], [3.68, 1.83, 26.02], [-1.43, 6.89, 38.29], [0.22, 0.99, 36.2], [-1.43, 6.89, 34.0], [0.21, 0.98, 31.8], [-1.45, 6.89, 29.55], [0.2, 1.02, 27.27], [1.03, 6.89, 38.29], [2.68, 0.99, 36.2], [1.04, 6.89, 34.0], [2.68, 0.98, 31.77], [1.04, 6.89, 29.56], [2.64, 0.96, 27.51], [0.21, 4.53, 38.29], [-0.61, 5.71, 36.2], [0.22, 4.53, 34.0], [-0.61, 5.71, 31.78], [0.2, 4.57, 29.61], [-0.63, 5.7, 27.35], [-0.61, 2.17, 38.29], [3.5, 3.35, 36.2], [-0.61, 2.17, 34.0], [3.51, 3.35, 31.81], [-0.61, 2.16, 29.59], [3.52, 3.37, 27.33], [2.68, 4.53, 38.29], [1.86, 5.71, 36.2], [2.68, 4.53, 34.0], [1.86, 5.71, 31.78], [2.7, 4.53, 29.6], [1.85, 5.77, 27.41], [1.86, 2.17, 38.29], [1.04, 3.35, 36.2], [1.86, 2.17, 34.0], [1.04, 3.35, 31.81], [1.88, 2.13, 29.66], [1.08, 3.32, 27.78]], "relaxed_positions_A": [[1.52, 1.93, 6.51], [-0.45, 4.03, 7.22], [1.49, 7.06, 8.61], [2.32, 5.78, 7.81], [0.6, 2.66, 7.66], [-0.18, 6.81, 8.36], [-1.0, 5.26, 8.26], [-0.54, 1.62, 8.67], [1.4, 3.35, 9.15], [-1.03, 4.8, 9.97], [1.8, 6.72, 10.56], [1.16, 2.75, 10.74], [2.0, 1.22, 11.04], [2.81, 5.28, 11.2], [-0.42, 2.46, 11.43], [3.62, 1.0, 11.63], [1.73, 4.05, 11.77], [-1.17, 5.78, 12.56], [3.76, 0.46, 13.27], [1.73, 2.19, 14.06], [-1.36, 5.3, 14.23], [-0.56, 3.77, 14.52], [2.73, 0.87, 14.62], [1.91, 5.05, 14.71], [1.1, 3.52, 15.0], [-0.74, 6.62, 15.18], [3.76, 1.27, 15.97], [1.3, 3.04, 16.68], [-0.74, 4.77, 17.46], [3.56, 0.79, 17.64], [1.91, 6.34, 17.93], [0.26, 3.44, 18.02], [1.91, 0.54, 18.12], [-1.36, 6.09, 18.41], [4.19, 2.12, 18.58], [1.3, 3.85, 19.37], [-1.17, 5.61, 20.08], [4.21, 0.27, 20.8], [1.06, 3.38, 21.04], [1.86, 1.84, 21.27], [2.7, 6.02, 21.41], [-0.6, 3.12, 21.52], [3.52, 1.58, 21.71], [1.64, 4.74, 21.94], [-1.26, 6.38, 22.83], [3.61, 1.05, 23.38], [1.69, 3.07, 24.08], [-1.59, 6.02, 24.51], [-0.7, 4.7, 25.29], [2.57, 1.68, 24.63], [1.71, 5.78, 25.1], [1.08, 4.03, 25.57], [1.47, 0.43, 25.4], [3.67, 1.79, 26.02], [-1.44, 6.86, 38.39], [0.21, 0.96, 36.31], [-1.43, 6.86, 34.1], [0.21, 0.97, 31.87], [-1.44, 6.86, 29.6], [0.22, 1.0, 27.27], [1.03, 6.86, 38.39], [2.67, 0.96, 36.31], [1.03, 6.86, 34.1], [2.67, 0.95, 31.86], [1.03, 6.85, 29.63], [2.66, 0.87, 27.49], [0.2, 4.5, 38.39], [-0.61, 5.68, 36.31], [0.21, 4.5, 34.1], [-0.62, 5.66, 31.86], [0.22, 4.52, 29.69], [-0.59, 5.6, 27.4], [-0.62, 2.14, 38.39], [3.49, 3.32, 36.31], [-0.61, 2.14, 34.1], [3.5, 3.32, 31.89], [-0.62, 2.12, 29.65], [3.51, 3.29, 27.4], [2.67, 4.5, 38.39], [1.85, 5.68, 36.31], [2.67, 4.5, 34.1], [1.85, 5.7, 31.88], [2.71, 4.51, 29.68], [1.9, 5.69, 27.48], [1.85, 2.14, 38.39], [1.03, 3.32, 36.31], [1.85, 2.14, 34.1], [1.03, 3.33, 31.89], [1.87, 2.08, 29.74], [1.08, 3.28, 27.79]], "largest_force_eV_per_A": 0.065}, "notes_on_the_results": {"warnings": ["Alone, the slab of GeO₂ has states deep in its gap, as a face that isn't fully reconstructed does. Its bare levels, the dipole and the work may therefore be far from a real surface's, and so may the line-up where the crystals hardly bond.", "The Fermi level has reached r²SCAN's own conduction band, whose carriers hold it back, so the barriers are less sure. The edges are read just behind the relaxed atoms.", "Alone, the slab of GeO₂ has rearranged, moving an atom of O by 2.0 Å. Its bare levels are that slab's, and the work is measured against it."]}, "run_times": ["structure search with the learned potential PET-MAD and D3 (90 atoms): 206 s on 16 vCPUs (AMD EPYC).", "r²SCAN+rVV10 potentials and edges of a bulk crystal in our DFT code (9 atoms): 4 s on 16 vCPUs (AMD EPYC).", "HSE06 band edges of a bulk crystal in our DFT code (9 atoms): 9 s on 16 vCPUs (AMD EPYC).", "r²SCAN+rVV10 relaxation of a slab in our DFT code, 3 runs (36 to 90 atoms): 38 to 322 s each on 16 vCPUs (AMD EPYC).", "r²SCAN+rVV10 single point of a slab in our DFT code, 3 runs (36 to 90 atoms): 54 to 280 s each on 16 vCPUs (AMD EPYC)."]}